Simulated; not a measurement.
{"material": "P2₁/c NdSe₂(10-2) on R-3m CaGa₂As₂(10-14)", "family": "junctions of semiconductors and insulators", "design": {"substrate": "CaGa2As2", "film": "NdSe2", "fit": 1}, "method": "One abrupt interface between two stoichiometric slabs in vacuum, at 0 K, with the film strained to the substrate. Indices are on the axes of each space group's standard setting. Each crystal was relaxed beforehand in r²SCAN+rVV10 in VASP. The learned potential PET-MAD ranked its faces and endings, and with D3 chose the arrangement, and but for magnetic metals and some other magnets set the film's thinning and inner displacements and each slab's far face, which DFT holds as they are. r²SCAN+rVV10 in our DFT code (PAW, 480 eV, dipole correction) relaxed up to 6 Å on each side of the interface, and the same atoms of each slab alone, for up to three pairs of endings. The values are those of the pair with the highest work of separation less the cost of its two cuts, which is the potential's less what the bare slabs gain in DFT. Band edges are those of the unstrained bulk crystals in HSE06, plus any spin–orbit shift from r²SCAN in VASP, lined up by the atoms' potentials in each slab's middle, and followed to the interface along any field there.", "check_against_measurements": {"summary": "The valence offsets were compared with published measurements on 103 pairs, whatever face was measured, and the conduction offsets on 40, many of them derived from measured gaps. They were 0.91 and 0.93 eV off (root mean square). Half of the valence offsets were within 0.38 eV, but 19 missed by over 1 eV, and the worst by 3.9 eV. Sorted afterwards, those with a face that is said to be made neutral by a partly filled plane, or with a warning of a field, did no better than predicting no change, and those with a gap of over 6 eV were about 1.2 eV off. The work and the dipole are unchecked. About a fifth of the library was added after this comparison: most of its magnets, ordered alloys and semimetals, every crystal of over 24 atoms, and those with Pr, Nd or a noble gas.", "properties": {"valence offset": {"bar": "missed, with a mean error in a change of 0.92 eV, against a bar of 0.35 and 1.76 for predicting no change", "least_change_taken_as_resolved": "0.95 eV"}, "conduction offset": {"bar": "missed, with a mean error in a change of 0.70 eV, against a bar of 0.35 and 1.42 for predicting no change", "least_change_taken_as_resolved": "0.95 eV"}}}, "known_limit": "Our DFT code often warns that a k-mesh, which is shifted off Γ, lacks the crystal's symmetry. For 107 bulk crystals with that warning, the HSE06 gaps were within 0.1 eV of VASP's. Its effect on the slabs is untested.", "warnings": ["The 4f electrons of Nd are held in the core, as for a trivalent atom, by pslibrary's PAW files with an added f projector that was set by agreement with VASP.", "In real NdSe₂, 4f levels can lie inside this gap, which may then be narrower, and neither code has them.", "Nothing tests how far the two crystals would react in time, or whether this interface could be grown. Other faces, endings or oxygen contents can give very different values."], "caution": "Some of these results are doubtful; see the notes after them.", "substrate": {"formula": "CaGa2As2", "space_group": "R-3m", "lattice_lengths_A": [3.976, 3.976, 24.89], "face": "(10-14)", "cells_in_the_ending": 1, "outer_planes_before_relaxing": "Ga, CaAs₂ at 0.6 Å, Ga at 1.2 Å", "on_the_relaxed_bare_face": "each element's outermost atom lies at a depth of 0.0 Å for As, 0.1 Å for Ga and 0.2 Å for Ca", "hse06_gap_eV": 0.4, "r2scan_rvv10_gap_without_spin_orbit_coupling_eV": 0.18, "spin_orbit_coupling_included": true, "bare_ionisation_energy_eV": 3.23, "bare_electron_affinity_eV": 2.82}, "film": {"formula": "NdSe2", "space_group": "P2_1/c", "lattice_lengths_A": [8.487, 4.184, 8.402], "face": "(10-2)", "cells_in_the_ending": 1, "outer_planes_before_relaxing": "Se₂, Se₂ at 0.6 Å, Nd₄ at 1.4 Å, Se₂ at 2.3 Å", "on_the_relaxed_bare_face": "each element's outermost atom lies at a depth of 0.0 Å for Se and 1.4 Å for Nd", "note": "The lattice lengths are the unstrained crystal's, and the bare levels the strained film's.", "hse06_gap_eV": 0.44, "r2scan_rvv10_gap_without_spin_orbit_coupling_eV": 0.17, "spin_orbit_coupling_included": true, "bare_ionisation_energy_eV": 5.6, "bare_electron_affinity_eV": 5.16}, "fit": "1 cell of NdSe₂(10-2) on 2 of CaGa₂As₂(10-14), with [010] along [1-210], in 75.4 Å² and 152 atoms; the film is strained by +0.2% and −5.0% in the plane and +2.9% along its normal", "values": {"valence_offset_eV": -0.96, "conduction_offset_eV": -0.92, "work_of_separation_J_per_m2": 0.83, "shortest_distance_across_A": 2.42, "interface_dipole_eV": 1.41, "alignment": "a broken gap (type III), with the lower conduction edge in NdSe₂ and the higher valence edge in CaGa₂As₂"}, "standard_errors": {"valence_offset_eV": 0.2, "conduction_offset_eV": 0.2, "interface_dipole_eV": 0.2}, "definitions": {"valence_offset_eV": "The film's valence edge less the substrate's.", "conduction_offset_eV": "The film's conduction edge less the substrate's.", "work_of_separation_J_per_m2": "The energy to part the interface into two relaxed slabs, with the film still strained.", "shortest_distance_across_A": "The shortest distance between an atom of the substrate and one of the film.", "interface_dipole_eV": "How far joining raises the film's levels against the substrate's, from where a common vacuum level puts them.", "standard_errors": "Rough allowances for tied endings, a field in a slab, charge in r²SCAN's bands or a semimetal's gap on the k-mesh. They aren't statistical, and leave out the method's own error."}, "search": ["the learned potential PET-MAD, with D3's dispersion, relaxed 32 placings, and has a work of separation of 0.99 J/m² for this one", "CaGa₂As₂ ends, before relaxing and in one cell of its face, in Ga, CaAs₂ at 0.6 Å, Ga at 1.2 Å", "NdSe₂ ends, before relaxing and in one cell of its face, in Se₂, Se₂ at 0.6 Å, Nd₄ at 1.4 Å, Se₂ at 2.3 Å", "the potential has no spin, and was given La in place of Nd"], "other_endings": [], "bonding": "shortest distance across 2.42 Å (Se–Ga, the film's atom first); contacts within 1.17 times their covalent radii and 0.7 Å of both atoms' shortest: Se–Ga 2.7 per nm² at 2.42–2.43 Å, Se–Ca 2.7 per nm² at 2.76 Å", "structure": {"cell_A": [[3.976, 0.0, 0.0], [0.0, 18.965, 0.0], [0.0, 0.0, 60.48]], "symbols": "Ga As Ca As Ga Ga As Ca As Ga Ga As Ca As Ga Ga As Ca As Ga Ga As Ca As Ga Ga As Ca As Ga Ga As Ca As Ga Ga As Ca As Ga Ga As Ca As Ga Ga As Ca As Ga Ga As Ca As Ga Ga As Ca As Ga Ga As Ca As Ga Ga As Ca As Ga Ga As Ca As Ga Ga As Ca As Ga Se Se Se Se Nd Nd Nd Nd Se Se Se Se Se Se Se Se Nd Nd Nd Nd Se Se Se Se Se Se Se Se Nd Nd Nd Nd Se Se Se Se Se Se Se Se Nd Nd Nd Nd Se Se Se Se Se Se Se Se Nd Nd Nd Nd Se Se Se Se Se Se Se Se Nd Nd Nd Nd Se Se Se Se", "substrate_atoms": 80, "positions_from_the_learned_potential_A": [[1.99, 3.6, 7.14], [3.98, 5.05, 7.13], [1.98, 7.29, 7.28], [3.97, 18.88, 7.24], [1.99, 1.24, 7.81], [0.0, 5.27, 9.7], [1.99, 6.71, 10.2], [3.98, 8.96, 10.24], [1.99, 1.69, 10.35], [0.0, 3.14, 10.86], [1.99, 6.95, 12.69], [0.0, 8.4, 13.2], [1.99, 1.15, 13.28], [3.98, 3.38, 13.35], [1.99, 4.83, 13.86], [3.98, 8.61, 15.7], [1.99, 0.58, 16.21], [-0.0, 2.81, 16.29], [1.99, 5.05, 16.37], [0.0, 6.49, 16.88], [1.99, 0.8, 18.72], [0.0, 2.25, 19.23], [1.99, 4.48, 19.3], [3.98, 6.71, 19.38], [1.99, 8.16, 19.89], [3.98, 2.47, 21.73], [1.99, 3.91, 22.24], [-0.0, 6.15, 22.32], [1.99, 8.38, 22.39], [0.0, 0.35, 22.9], [1.99, 4.18, 24.75], [0.0, 5.63, 25.22], [1.99, 7.81, 25.49], [3.98, 0.6, 25.36], [1.99, 2.03, 25.92], [3.97, 5.95, 27.79], [1.99, 7.29, 28.45], [3.97, 0.03, 28.41], [1.99, 2.27, 28.35], [0.01, 3.7, 28.74], [1.99, 13.08, 7.14], [3.98, 14.53, 7.13], [1.98, 16.77, 7.28], [3.97, 9.4, 7.24], [1.99, 10.73, 7.81], [0.0, 14.76, 9.7], [1.99, 16.19, 10.2], [3.98, 18.44, 10.24], [1.99, 11.18, 10.35], [0.0, 12.62, 10.86], [1.99, 16.43, 12.69], [0.0, 17.88, 13.2], [1.99, 10.63, 13.28], [3.98, 12.86, 13.35], [1.99, 14.31, 13.86], [3.98, 18.1, 15.7], [1.99, 10.06, 16.21], [-0.0, 12.3, 16.29], [1.99, 14.53, 16.37], [0.0, 15.98, 16.88], [1.99, 10.28, 18.72], [0.0, 11.73, 19.23], [1.99, 13.96, 19.3], [3.98, 16.2, 19.38], [1.99, 17.64, 19.89], [3.98, 11.95, 21.73], [1.99, 13.4, 22.24], [-0.0, 15.63, 22.32], [1.99, 17.86, 22.39], [0.0, 9.83, 22.9], [1.99, 13.66, 24.75], [3.97, 15.11, 25.21], [1.99, 17.28, 25.49], [3.98, 10.08, 25.36], [1.98, 11.52, 25.93], [3.97, 15.44, 27.79], [1.99, 16.77, 28.45], [3.97, 9.51, 28.41], [1.98, 11.75, 28.36], [3.97, 13.18, 28.74], [1.84, 8.71, 53.35], [2.1, 18.19, 53.35], [1.36, 4.67, 53.11], [2.59, 14.15, 53.11], [2.09, 1.75, 51.92], [1.86, 11.24, 51.92], [3.8, 7.06, 51.95], [0.14, 16.54, 51.95], [0.2, 3.94, 51.14], [3.75, 13.42, 51.13], [0.05, 0.24, 50.34], [3.9, 9.72, 50.34], [1.96, 16.2, 49.53], [1.99, 6.72, 49.53], [1.66, 12.49, 48.92], [2.28, 3.01, 48.92], [2.08, 9.46, 48.06], [1.87, 18.94, 48.06], [3.86, 14.63, 47.87], [0.09, 5.14, 47.87], [0.26, 11.6, 47.04], [3.69, 2.12, 47.04], [0.02, 7.88, 46.48], [3.93, 17.37, 46.48], [1.94, 4.86, 45.57], [2.0, 14.34, 45.57], [1.7, 1.14, 45.0], [2.25, 10.62, 45.0], [2.08, 17.08, 44.18], [1.87, 7.59, 44.18], [3.86, 3.28, 43.99], [0.09, 12.77, 43.99], [0.26, 0.26, 43.17], [3.69, 9.74, 43.17], [0.02, 15.5, 42.6], [3.93, 6.02, 42.6], [1.94, 12.48, 41.69], [2.0, 3.0, 41.69], [1.7, 8.76, 41.13], [2.25, 18.24, 41.12], [2.08, 5.73, 40.3], [1.87, 15.22, 40.3], [3.86, 10.91, 40.12], [0.09, 1.42, 40.12], [0.26, 7.88, 39.29], [3.69, 17.36, 39.29], [0.02, 4.16, 38.73], [3.93, 13.64, 38.73], [1.94, 1.13, 37.81], [2.0, 10.62, 37.81], [1.7, 16.38, 37.25], [2.25, 6.89, 37.25], [2.08, 13.35, 36.42], [1.87, 3.87, 36.42], [3.86, 18.54, 36.17], [0.08, 9.06, 36.16], [0.12, 15.53, 35.47], [3.82, 6.05, 35.46], [0.06, 11.79, 34.76], [3.9, 2.31, 34.76], [1.96, 8.73, 33.9], [1.99, 18.22, 33.9], [1.8, 5.11, 33.47], [2.15, 14.59, 33.48], [1.96, 2.09, 32.38], [2.01, 11.58, 32.38], [3.86, 7.07, 32.34], [0.09, 16.55, 32.35], [0.0, 4.13, 31.14], [0.0, 13.61, 31.13], [3.95, 0.28, 31.14], [0.02, 9.77, 31.14]], "relaxed_positions_A": [[1.99, 3.6, 7.14], [3.98, 5.05, 7.13], [1.98, 7.29, 7.28], [3.97, 18.88, 7.24], [1.99, 1.24, 7.81], [0.0, 5.27, 9.7], [1.99, 6.71, 10.2], [3.98, 8.96, 10.24], [1.99, 1.69, 10.35], [0.0, 3.14, 10.86], [1.99, 6.95, 12.69], [0.0, 8.4, 13.2], [1.99, 1.15, 13.28], [3.98, 3.38, 13.35], [1.99, 4.83, 13.86], [3.98, 8.61, 15.7], [1.99, 0.58, 16.21], [0.0, 2.81, 16.29], [1.99, 5.05, 16.37], [0.0, 6.49, 16.88], [1.99, 0.8, 18.72], [0.0, 2.25, 19.23], [1.99, 4.48, 19.3], [3.98, 6.71, 19.38], [1.99, 8.16, 19.89], [3.98, 2.47, 21.73], [1.99, 3.91, 22.24], [0.0, 6.15, 22.32], [1.99, 8.38, 22.39], [0.0, 0.35, 22.9], [1.99, 4.16, 24.74], [0.0, 5.59, 25.25], [1.99, 7.81, 25.45], [3.98, 0.58, 25.37], [1.99, 2.01, 25.89], [3.98, 5.99, 27.77], [1.99, 7.29, 28.47], [3.98, 0.08, 28.45], [2.0, 2.35, 28.31], [0.01, 3.73, 28.76], [1.99, 13.08, 7.14], [3.98, 14.53, 7.13], [1.98, 16.77, 7.28], [3.97, 9.4, 7.24], [1.99, 10.73, 7.81], [0.0, 14.76, 9.7], [1.99, 16.19, 10.2], [3.98, 18.44, 10.24], [1.99, 11.18, 10.35], [0.0, 12.62, 10.86], [1.99, 16.43, 12.69], [0.0, 17.88, 13.2], [1.99, 10.63, 13.28], [3.98, 12.86, 13.35], [1.99, 14.31, 13.86], [3.98, 18.1, 15.7], [1.99, 10.06, 16.21], [0.0, 12.3, 16.29], [1.99, 14.53, 16.37], [0.0, 15.98, 16.88], [1.99, 10.28, 18.72], [0.0, 11.73, 19.23], [1.99, 13.96, 19.3], [3.98, 16.2, 19.38], [1.99, 17.64, 19.89], [3.98, 11.95, 21.73], [1.99, 13.4, 22.24], [0.0, 15.63, 22.32], [1.99, 17.86, 22.39], [0.0, 9.83, 22.9], [1.99, 13.65, 24.74], [3.97, 15.07, 25.25], [1.99, 17.29, 25.45], [3.97, 10.07, 25.37], [1.98, 11.49, 25.89], [3.97, 15.47, 27.77], [1.98, 16.77, 28.47], [3.97, 9.56, 28.44], [1.98, 11.84, 28.31], [3.96, 13.21, 28.76], [1.84, 8.72, 53.26], [2.1, 18.2, 53.26], [1.37, 4.68, 53.02], [2.6, 14.16, 53.02], [2.1, 1.76, 51.82], [1.86, 11.25, 51.82], [3.8, 7.07, 51.85], [0.14, 16.55, 51.85], [0.2, 3.95, 51.04], [3.75, 13.43, 51.04], [0.05, 0.25, 50.24], [3.9, 9.73, 50.24], [1.96, 16.21, 49.44], [1.99, 6.72, 49.44], [1.67, 12.5, 48.82], [2.29, 3.02, 48.83], [2.08, 9.46, 47.96], [1.87, 18.95, 47.96], [3.86, 14.64, 47.78], [0.09, 5.15, 47.78], [0.26, 11.61, 46.95], [3.69, 2.13, 46.95], [0.02, 7.89, 46.39], [3.93, 17.37, 46.39], [1.94, 4.87, 45.47], [2.01, 14.35, 45.47], [1.7, 1.14, 44.91], [2.25, 10.62, 44.91], [2.08, 17.08, 44.09], [1.87, 7.6, 44.09], [3.86, 3.29, 43.9], [0.09, 12.77, 43.9], [0.26, 0.27, 43.07], [3.69, 9.75, 43.07], [0.02, 15.51, 42.51], [3.93, 6.03, 42.51], [1.94, 12.49, 41.6], [2.01, 3.0, 41.6], [1.7, 8.77, 41.03], [2.25, 18.25, 41.03], [2.08, 5.74, 40.21], [1.87, 15.22, 40.21], [3.86, 10.91, 40.02], [0.09, 1.43, 40.02], [0.26, 7.89, 39.19], [3.69, 17.37, 39.19], [0.02, 4.17, 38.63], [3.93, 13.65, 38.63], [1.94, 1.14, 37.72], [2.01, 10.62, 37.72], [1.7, 16.39, 37.15], [2.25, 6.9, 37.15], [2.08, 13.36, 36.33], [1.87, 3.88, 36.33], [3.86, 18.54, 36.15], [0.09, 9.06, 36.15], [0.1, 15.53, 35.42], [3.84, 6.05, 35.42], [0.06, 11.78, 34.76], [3.9, 2.3, 34.76], [1.97, 8.83, 33.92], [1.99, 18.31, 33.92], [1.76, 5.16, 33.47], [2.19, 14.64, 33.48], [1.93, 2.14, 32.4], [2.03, 11.63, 32.4], [3.83, 7.12, 32.44], [0.13, 16.59, 32.44], [-0.05, 4.16, 31.15], [0.05, 13.65, 31.15], [3.93, 0.33, 31.2], [0.03, 9.81, 31.2]], "largest_force_eV_per_A": 0.044}, "notes_on_the_results": {"warnings": ["The slab of CaGa₂As₂ carries a field, by which its levels are put 0.18 eV higher at the interface than in its middle. The values are less sure for that.", "In r²SCAN's narrower gaps the two crystals' bands overlap, so charge that passes between them may make the offsets too small."]}, "run_times": ["structure search with the learned potential PET-MAD and D3 (152 atoms): 244 s on 16 vCPUs (AMD EPYC).", "r²SCAN+rVV10 potentials and edges of a bulk crystal in our DFT code, 2 runs (5 to 12 atoms): 6 to 17 s each on 16 vCPUs (AMD EPYC).", "HSE06 band edges of a bulk crystal in our DFT code (5 atoms): 18 s on 16 vCPUs (AMD EPYC).", "HSE06 band edges of a bulk crystal in our DFT code (12 atoms): 132 s on 16 vCPUs (Intel Xeon).", "r²SCAN+rVV10 relaxation of a slab in our DFT code, 3 runs (72 to 152 atoms): 131 to 1,015 s each on 16 vCPUs (AMD EPYC, Intel Xeon).", "r²SCAN+rVV10 single point of a slab in our DFT code, 3 runs (72 to 152 atoms): 82 to 481 s each on 16 vCPUs (AMD EPYC)."]}